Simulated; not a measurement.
{"material": "P6/mmm ThIr₅(10-10) on Pnma BaI₂(001)", "family": "metals on semiconductors and insulators", "design": {"substrate": "BaI2", "film": "ThIr5", "fit": 1}, "method": "One abrupt interface between two stoichiometric slabs in vacuum, at 0 K, with the film strained to the substrate. Indices are on the axes of each space group's standard setting. Each crystal was relaxed beforehand in r²SCAN+rVV10 in VASP. The learned potential PET-MAD ranked its faces and endings, and with D3 chose the arrangement, and but for magnetic metals and some other magnets set the film's thinning and inner displacements and each slab's far face, which DFT holds as they are. r²SCAN+rVV10 in our DFT code (PAW, 480 eV, dipole correction) relaxed up to 6 Å on each side of the interface, and the same atoms of each slab alone, for up to three pairs of endings. The values are those of the pair with the highest work of separation less the cost of its two cuts, which is the potential's less what the bare slabs gain in DFT. Band edges are those of the unstrained bulk crystals in HSE06, plus any spin–orbit shift from r²SCAN in VASP, lined up by the atoms' potentials in each slab's middle, and followed to the interface along any field there.", "check_against_measurements": {"summary": "The barriers were compared with published measurements on 249 pairs, whatever face was measured and with a pair's two barriers related by its measured gap, and were 0.45 eV off for electrons and 0.53 for holes (root mean square), with the largest misses on wide gaps. Their differences between two substrates under one metal beat predicting none, though for electrons only narrowly without the gaps of over 5 eV, but those between two metals on one substrate didn't: they were 0.44 eV off against 0.38, though 70% of those measured at 0.2 eV or more had the right sign. The works were compared with those of 62 pairs, mostly from liquid drops on ceramics or glass and then raised by 28% (the median by which the solid metals' calculated surface energies exceed their liquids' measured surface tensions), and were 0.76 J/m² too high on average, most of all on nitrides, SiC and diamond, and their differences were worse than predicting none (1.04 against 0.54 J/m²). The dipole is unchecked. Where two metals' barriers were calculated to differ by 0.65 eV or more, the measured difference was typically a third of that, so a ranking of metals is the calculation's, and may not hold in real contacts. The 25 electron barriers that were calculated at 0.6 eV or less, with 1.5 eV or more for holes, were 0.5 eV too low on average. About a fifth of the library was added after this comparison: most of its magnets, ordered alloys and semimetals, every crystal of over 24 atoms, and those with Pr, Nd or a noble gas. Eleven electron barriers with those metals, seven of them Cr's, were then 0.77 eV off, or 0.43 without Cr on BN, which was 2.2 eV too low. Three more were stopped unfinished.", "properties": {"electron barrier": {"bar": "missed, with an error in a change of substrate of 0.63 eV, against a bar of 0.40 and 1.31 for predicting no change", "least_change_taken_as_resolved": "0.65 eV"}, "hole barrier": {"bar": "missed, with an error in a change of substrate of 0.80 eV, against a bar of 0.40 and 1.71 for predicting no change", "least_change_taken_as_resolved": "0.8 eV"}}, "failed": {"a barrier's change between two metals on one substrate": "an error of 0.44 eV, against a bar of 0.40 and 0.38 for predicting no change", "work of separation": "an error in a change of 1.04 J/m², against a bar of 0.45 and 0.54 for predicting no change"}}, "known_limit": "Against measurements of liquid metals on crystals with a gap, this method's works of separation did worse than predicting no change. They are those of ideal, clean faces, and can be many times the measured ones, above all on diamond, SiC and nitrides.", "warnings": ["Nothing tests how far the two crystals would react in time, or whether this interface could be grown. Other faces, endings or oxygen contents can give very different values."], "substrate": {"formula": "BaI2", "space_group": "Pnma", "lattice_lengths_A": [8.895, 5.285, 10.696], "face": "(001)", "cells_in_the_ending": 1, "outer_planes_before_relaxing": "I, Ba at 0.5 Å, I at 1.0 Å, I at 2.5 Å", "on_the_relaxed_bare_face": "each element's outermost atom lies at a depth of 0.0 Å for I and 0.9 Å for Ba", "hse06_gap_eV": 3.9, "r2scan_rvv10_gap_without_spin_orbit_coupling_eV": 3.68, "spin_orbit_coupling_included": true, "bare_ionisation_energy_eV": 5.9, "bare_electron_affinity_eV": 2.01}, "film": {"formula": "ThIr5", "space_group": "P6/mmm", "lattice_lengths_A": [5.281, 5.281, 4.333], "face": "(10-10)", "cells_in_the_ending": 1, "outer_planes_before_relaxing": "ThIr, Ir at 1.5 Å, Ir₂ at 2.3 Å", "on_the_relaxed_bare_face": "each element's outermost atom lies at a depth of 0.0 Å for Ir and 0.3 Å for Th", "note": "The lattice lengths are the unstrained crystal's, and the bare levels the strained film's.", "bare_work_function_eV": 3.41}, "fit": "2 cells of ThIr₅(10-10) on 1 of BaI₂(001), with [1-210] along [010], in 47.0 Å² and 60 atoms; the film is strained by +2.6% and +0.1% in the plane and −1.6% along its normal", "values": {"electron_barrier_eV": 0.92, "hole_barrier_eV": 2.98, "work_of_separation_J_per_m2": 1.12, "shortest_distance_across_A": 2.74, "interface_dipole_eV": 0.48}, "standard_errors": {}, "definitions": {"electron_barrier_eV": "The substrate's conduction edge less the Fermi level.", "hole_barrier_eV": "The Fermi level less the substrate's valence edge.", "work_of_separation_J_per_m2": "The energy to part the interface into two relaxed slabs, with the film still strained.", "shortest_distance_across_A": "The shortest distance between an atom of the substrate and one of the film.", "interface_dipole_eV": "How far joining raises the film's levels against the substrate's, from where a common vacuum level puts them."}, "search": ["the learned potential PET-MAD, with D3's dispersion, relaxed 32 placings of 2 pairs of endings, and has a work of separation of 1.19 J/m² for this one", "BaI₂ ends, before relaxing and in one cell of its face, in I, Ba at 0.5 Å, I at 1.0 Å, I at 2.5 Å", "ThIr₅ ends, before relaxing and in one cell of its face, in ThIr, Ir at 1.5 Å, Ir₂ at 2.3 Å"], "other_endings": ["in the same DFT with ThIr₅ ending in Ir, Ir₂ at 0.8 Å, Ir at 1.5 Å, which ranks 0.68 J/m² behind: electron barrier 2.27 eV, hole barrier 1.62 eV, dipole +1.38 eV and work of separation 0.49 J/m², with a bare work function of 5.66 eV for ThIr₅ and Ir–I nearest across (its joined cell's furthest atom, of Ir, moved 0.52 Å)"], "bonding": "shortest distance across 2.74 Å (Ir–I, the film's atom first); contacts within 1.17 times their covalent radii and 0.7 Å of both atoms' shortest: Ir–I 4.3 per nm² at 2.74–2.79 Å, Ir–Ba 6.4 per nm² at 3.32–3.86 Å, Th–I 4.3 per nm² at 3.37–3.47 Å, Th–Ba 2.1 per nm² at 3.72 Å", "structure": {"cell_A": [[5.285, 0.0, 0.0], [0.0, 8.895, 0.0], [0.0, 0.0, 48.0]], "symbols": "I Ba I I Ba I I Ba I I Ba I I Ba I I Ba I I Ba I I Ba I Ir Ir Ir Ir Th Ir Ir Ir Ir Ir Th Ir Ir Ir Ir Ir Th Ir Ir Ir Ir Ir Th Ir Ir Ir Ir Ir Th Ir Ir Ir Ir Ir Th Ir", "substrate_atoms": 24, "positions_from_the_learned_potential_A": [[3.95, 8.77, 7.38], [1.31, 6.72, 8.24], [1.32, 3.15, 8.19], [3.95, 5.6, 10.05], [3.95, 2.14, 10.34], [1.32, 8.65, 11.09], [1.32, 4.21, 12.78], [3.96, 6.66, 13.3], [3.96, 1.27, 13.83], [1.32, 7.62, 15.33], [1.32, 2.24, 15.86], [3.96, 4.69, 16.37], [3.96, 0.24, 18.13], [1.32, 6.69, 18.64], [1.32, 3.17, 19.18], [3.96, 5.72, 20.67], [3.96, 2.21, 21.21], [1.32, 8.66, 21.72], [1.37, 4.5, 23.56], [4.01, 6.85, 23.83], [3.91, 1.3, 24.55], [1.23, 7.76, 26.51], [1.23, 2.37, 26.4], [4.04, 4.69, 26.87], [3.36, 6.08, 40.62], [4.67, 8.3, 40.02], [2.09, 8.3, 39.99], [0.74, 6.09, 40.13], [3.5, 6.54, 37.87], [0.72, 0.2, 37.93], [0.86, 6.82, 36.44], [2.32, 0.11, 35.88], [4.96, 0.12, 35.49], [3.53, 6.78, 34.93], [0.93, 6.76, 33.46], [3.32, 0.1, 33.44], [3.61, 6.78, 32.03], [4.88, 0.22, 31.27], [2.21, 0.02, 31.08], [0.71, 6.77, 30.37], [3.38, 6.94, 29.2], [0.73, 0.11, 28.89], [3.36, 1.64, 40.62], [4.67, 3.85, 40.02], [2.09, 3.85, 39.99], [0.74, 1.65, 40.13], [3.5, 2.09, 37.87], [0.72, 4.65, 37.93], [0.86, 2.37, 36.44], [2.32, 4.56, 35.88], [4.96, 4.57, 35.49], [3.53, 2.33, 34.93], [0.79, 2.38, 33.46], [3.32, 4.57, 33.43], [3.36, 2.34, 32.07], [4.92, 4.48, 31.33], [2.28, 4.66, 30.92], [1.03, 2.33, 30.32], [3.7, 2.29, 29.33], [0.66, 4.53, 28.91]], "relaxed_positions_A": [[3.95, 8.77, 7.38], [1.31, 6.72, 8.24], [1.32, 3.15, 8.19], [3.95, 5.6, 10.05], [3.95, 2.14, 10.34], [1.32, 8.65, 11.09], [1.32, 4.21, 12.78], [3.96, 6.66, 13.3], [3.96, 1.27, 13.83], [1.32, 7.62, 15.33], [1.32, 2.24, 15.86], [3.96, 4.69, 16.37], [3.96, 0.24, 18.13], [1.32, 6.69, 18.64], [1.32, 3.17, 19.18], [3.96, 5.72, 20.67], [3.96, 2.21, 21.21], [1.32, 8.66, 21.72], [1.36, 4.33, 23.45], [4.0, 6.73, 24.01], [3.95, 1.22, 24.49], [1.29, 7.64, 26.44], [1.27, 2.24, 26.46], [4.1, 4.55, 26.81], [3.39, 5.99, 40.66], [4.7, 8.2, 40.06], [2.12, 8.2, 40.03], [0.76, 6.0, 40.17], [3.53, 6.44, 37.91], [0.75, 0.1, 37.97], [0.89, 6.72, 36.48], [2.35, 0.01, 35.92], [4.99, 0.02, 35.53], [3.55, 6.68, 34.97], [0.93, 6.64, 33.48], [3.41, -0.02, 33.44], [3.56, 6.66, 32.02], [4.83, 0.05, 31.15], [2.14, -0.05, 31.16], [0.79, 6.66, 30.39], [3.43, 6.82, 29.21], [0.84, -0.03, 28.85], [3.39, 1.54, 40.66], [4.7, 3.75, 40.06], [2.12, 3.75, 40.03], [0.76, 1.55, 40.17], [3.53, 1.99, 37.91], [0.75, 4.55, 37.97], [0.89, 2.27, 36.48], [2.35, 4.46, 35.92], [4.99, 4.47, 35.53], [3.55, 2.23, 34.97], [0.84, 2.24, 33.48], [3.38, 4.46, 33.44], [3.42, 2.23, 32.08], [4.86, 4.39, 31.27], [2.22, 4.49, 30.99], [0.99, 2.21, 30.31], [3.66, 2.19, 29.31], [0.65, 4.44, 28.9]], "largest_force_eV_per_A": 0.07}, "run_times": ["structure search with the learned potential PET-MAD and D3 (60 atoms): 188 s on 16 vCPUs (AMD EPYC).", "r²SCAN+rVV10 potentials and edges of a bulk crystal in our DFT code (12 atoms): 6 s on 16 vCPUs (AMD EPYC).", "HSE06 band edges of a bulk crystal in our DFT code (12 atoms): 20 s on 16 vCPUs (AMD EPYC).", "r²SCAN+rVV10 relaxation of a slab in our DFT code, 5 runs (24 to 60 atoms): 23 to 555 s each on 16 vCPUs (Intel Xeon).", "r²SCAN+rVV10 single point of a slab in our DFT code, 5 runs (24 to 60 atoms): 47 to 166 s each on 16 vCPUs (AMD EPYC, Intel Xeon)."]}